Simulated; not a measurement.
{"title": "Ordered monolayers of R–OH (R = 1H,1H,2H,2H-perfluorodecyl) on bare tetragonal SrTiO₃(001), TiO₂-ended", "method": "Plane-wave PAW DFT in VASP 6.6.1, at 0 K with no vibrations. rev-vdW-DF2 relaxed the structures, and r²SCAN+rVV10, optB88-vdW and BEEF-vdW are single points on those. The three vdW-DFs use VASP's recommended PAW datasets at 500 eV, and r²SCAN+rVV10 harder ones at 600 eV. The single points have real-space projectors, a dipole correction and on a metal a finer mesh of k-points than the relaxations. Smearing is Gaussian, of 0.15 eV on a metal and otherwise 0.03, and energies are extrapolated to none. At each density, rigid molecules with extended chains were packed from random starts, the learned potential PET-MAD-S with D3 relaxed and varied the best of those, and DFT relaxed the lowest few. The free molecule is the lowest of up to four conformers, with its chain extended. A second search on the potential began from the lowest arrangements of the heads and their protons that it had found with ethyl tails.", "known_errors": "This kind of calculation missed our marks against measured monolayers, each of which was compared at its measured density, or else at the one with the lowest energy per molecule. For 33 layers the change of work function was off by 0.5 to 0.6 eV (69 to 87%, by the functional), mostly too negative, which is about as poor as guessing one value. Only 8 of those were measured from a clean face, and there rev-vdW-DF2 was off by 0.4 eV (56%). The tilts of 22 were off by 23° (109%), mostly too large. The thicknesses of 13 were off by 18%, and the densities of 18 by 19%, both mostly too small. The energies are unchecked. A second, harder search of 55 random layers found a packing over 0.1 eV lower for 3 of them, by up to 0.3 eV (16%). It moved their changes of work function, which depend strongly on the packing, by about 0.14 eV (12%) on average, and by up to 1.6 eV. Finer k-points moved 16 layers' energies by at most 0.02 eV (0.3% on average). The layer is a perfect crystal with at most three molecules in its cell, on a flat face. So small a cell can space the heads unevenly, which overstates a layer's crowding. A real layer has disordered chains, domains and pinholes, and may rebuild the face, as thiolates do on Cu, Ag and Au by binding adatoms. The search started from the stated form of the head, with acidic protons free to move, so another form may be lower. No barrier to forming the layer, or to its falling apart, was calculated. The energies leave out the entropy that a gas loses on binding, and any solvent, so they don't by themselves say which density forms. ", "face": {"name": "bare tetragonal SrTiO₃(001), TiO₂-ended", "made": "The slab was cut from the bulk crystal, with 5 planes, of which the lowest 2 are held. Its back is bare and relaxed. It keeps the lattice constants of r²SCAN+rVV10, and was relaxed again in each layer's own cell.", "caveat": "This slab is the plain cut of the crystal's low-temperature form, and leaves out any reconstruction of the real face."}, "molecule": {"formula": "C₁₀H₅F₁₇O", "smiles": "OCCC(F)(F)C(F)(F)C(F)(F)C(F)(F)C(F)(F)C(F)(F)C(F)(F)C(F)(F)F", "R": "1H,1H,2H,2H-perfluorodecyl"}, "equation": "R–OH → RO* + H*", "notation": "* marks what is on the face, and a negative energy is downhill from the clean face and the gas. The H* is on one of the face's anions. A tilt is from the face's normal, and the thickness runs from the clean face's highest atom to each molecule's highest, both other than H, and is averaged over the cell's molecules. The change of work function is that of the vacuum level over the face, against that under the slab. It leaves out band bending.", "layers": [{"molecules_per_nm²": 3.3, "area_per_molecule_Å²": 30.3, "molecules_in_the_cell": 1, "k_points": "3×3", "energy_of_the_equation_per_molecule_eV": {"rev-vdW-DF2": -1.95, "r²SCAN+rVV10": -2.36, "optB88-vdW": -2.56, "BEEF-vdW": -1.91}, "energy_per_area_in_rev-vdW-DF2_eV_per_nm²": -6.5, "change_of_work_function_eV": {"rev-vdW-DF2": 0.47, "r²SCAN+rVV10": 0.6, "optB88-vdW": 0.48, "BEEF-vdW": 0.54}, "tilt_of_each_tail_degrees": [41], "thickness_Å": 12.6, "gauche_bonds_within_the_cell's_tails": 0, "each_molecule's_bonds_to_the_face_Å": ["O–Ti 1.83"], "packings_relaxed_with_the_potential": 166, "DFT's_other_packings_above_it_eV_per_molecule": [0.01, 0.06]}, {"molecules_per_nm²": 2.2, "area_per_molecule_Å²": 45.4, "molecules_in_the_cell": 2, "k_points": "2×2", "energy_of_the_equation_per_molecule_eV": {"rev-vdW-DF2": -2.1, "r²SCAN+rVV10": -2.45, "optB88-vdW": -2.59, "BEEF-vdW": -1.98}, "energy_per_area_in_rev-vdW-DF2_eV_per_nm²": -4.6, "change_of_work_function_eV": {"rev-vdW-DF2": 0.07, "r²SCAN+rVV10": 0.16, "optB88-vdW": 0.07, "BEEF-vdW": 0.12}, "tilt_of_each_tail_degrees": [55, 51], "thickness_Å": 10.5, "gauche_bonds_within_the_cell's_tails": 0, "each_molecule's_bonds_to_the_face_Å": ["O–Ti 1.83, F–Ti 2.54", "O–Ti 1.83"], "packings_relaxed_with_the_potential": 394, "DFT's_other_packings_above_it_eV_per_molecule": [0.04, 0.05]}, {"molecules_per_nm²": 1.65, "area_per_molecule_Å²": 60.6, "molecules_in_the_cell": 1, "k_points": "3×2", "energy_of_the_equation_per_molecule_eV": {"rev-vdW-DF2": -2.41, "r²SCAN+rVV10": -2.81, "optB88-vdW": -2.95, "BEEF-vdW": -2.27}, "energy_per_area_in_rev-vdW-DF2_eV_per_nm²": -4.0, "change_of_work_function_eV": {"rev-vdW-DF2": -0.03, "r²SCAN+rVV10": 0.05, "optB88-vdW": -0.03, "BEEF-vdW": 0.0}, "tilt_of_each_tail_degrees": [69], "thickness_Å": 8.3, "gauche_bonds_within_the_cell's_tails": 0, "each_molecule's_bonds_to_the_face_Å": ["O–Ti 1.83, F–Ti 2.47"], "packings_relaxed_with_the_potential": 191, "DFT's_other_packings_above_it_eV_per_molecule": [0.05, 0.09]}], "between_the_densities": {"molecules_per_nm²_with_the_lowest_energy_per_molecule": {"rev-vdW-DF2": 1.65, "r²SCAN+rVV10": 1.65, "optB88-vdW": 1.65, "BEEF-vdW": 1.65}, "one_density_is_within_0.05_eV_of_the_lowest_in_every_method": true, "energy_of_each_added_molecule_eV": {"from 1.65 to 2.20 per nm²": {"rev-vdW-DF2": -1.2, "r²SCAN+rVV10": -1.4, "optB88-vdW": -1.5, "BEEF-vdW": -1.1}, "from 2.20 to 3.30 per nm²": {"rev-vdW-DF2": -1.7, "r²SCAN+rVV10": -2.2, "optB88-vdW": -2.5, "BEEF-vdW": -1.8}}, "note": "An added molecule's energy is a small difference between two layers, which magnifies their errors several times."}, "structure_of_one_layer": {"molecules_per_nm²": 3.3, "cell_Å": [[5.502, 0.0, 0.0], [0.0, 5.502, 0.0], [0.0, 0.0, 42.0]], "atoms_Å": ["Ti 2.75 2.67 1.09 held", "Ti 5.50 5.42 1.09 held", "O 1.37 1.44 1.02 held", "O 4.13 4.18 1.00 held", "O 4.11 1.43 1.01 held", "O 1.38 4.19 1.01 held", "Sr 5.50 2.71 2.84 held", "Sr 2.74 5.46 2.84 held", "O 2.76 2.79 2.94 held", "O 5.49 0.02 2.94 held", "Ti 5.47 5.52 4.87", "Ti 2.69 2.73 5.00", "O 4.07 4.23 5.03", "O 1.50 1.26 4.82", "O 1.30 4.04 4.93", "O 4.25 1.47 4.91", "Sr 2.71 5.52 6.87", "Sr 5.44 2.79 6.88", "O 0.15 0.14 6.89", "O 2.66 2.62 6.89", "Ti 2.74 2.88 9.03", "Ti 5.40 5.51 8.70", "O 1.59 1.09 9.20", "O 4.07 4.21 8.62", "O 4.29 1.42 8.82", "O 1.27 3.97 8.82", "O -2.39 -2.52 10.82", "C -1.16 -2.42 11.50", "C -1.29 -1.39 12.63", "C 0.06 -0.92 13.10", "F 0.64 -0.08 12.14", "F 0.93 -1.98 13.26", "C -0.01 -0.14 14.45", "F -0.60 -0.97 15.36", "F -0.82 0.95 14.25", "C 1.34 0.36 15.07", "F 2.15 -0.72 15.24", "F 1.93 1.22 14.19", "C 1.19 1.08 16.46", "F 0.36 2.15 16.31", "F 0.63 0.19 17.33", "C 2.53 1.59 17.10", "F 3.37 0.52 17.22", "F 3.08 2.51 16.26", "C 2.36 2.24 18.52", "F 1.53 3.32 18.41", "F 1.82 1.33 19.37", "C 3.70 2.75 19.17", "F 4.26 3.69 18.36", "F 4.56 1.69 19.30", "C 3.55 3.39 20.59", "F 4.78 3.81 20.98", "F 2.72 4.45 20.57", "F 3.10 2.49 21.49", "H -0.88 -3.41 11.91", "H -0.36 -2.13 10.79", "H -1.85 -1.82 13.48", "H -1.86 -0.52 12.27", "H 2.18 0.50 9.72"]}, "run_times": ["rev-vdW-DF2 relaxation of a molecule in VASP, with the learned potential PET-MAD-S choosing the steps, 2 runs (33 atoms): 599 to 876 s each on 32 vCPUs (AMD EPYC).", "single points of a molecule in VASP, in rev-vdW-DF2, optB88-vdW, BEEF-vdW (33 atoms): 692 s on 32 vCPUs (AMD EPYC).", "single points of a molecule in VASP, in r²SCAN+rVV10 (33 atoms): 335 s on 32 vCPUs (AMD EPYC).", "search over packings with the learned potential PET-MAD-S and D3, 12 runs (35 to 85 atoms): 126 to 733 s each on 16 vCPUs (AMD EPYC, Intel Xeon).", "rev-vdW-DF2 relaxation in VASP, with the learned potential PET-MAD-S choosing the steps, 13 runs (52 to 144 atoms): 440 to 7,979 s each on 32 vCPUs (AMD EPYC, Intel Xeon).", "rev-vdW-DF2 relaxation in VASP, with the learned potential PET-MAD-S choosing the steps, 2 runs (26 atoms): 389 to 631 s each on 16 vCPUs (AMD EPYC, Intel Xeon).", "single points in VASP, in rev-vdW-DF2, optB88-vdW, BEEF-vdW, 5 runs (52 to 144 atoms): 392 to 2,990 s each on 32 vCPUs (AMD EPYC, Intel Xeon).", "single points in VASP, in r²SCAN+rVV10, 6 runs (26 to 144 atoms): 439 to 3,569 s each on 32 vCPUs (AMD EPYC, Intel Xeon).", "single points in VASP, in rev-vdW-DF2, with spin, 3 runs (59 to 144 atoms): 351 to 2,391 s each on 32 vCPUs (AMD EPYC, Intel Xeon).", "single points in VASP, in rev-vdW-DF2, optB88-vdW, BEEF-vdW (26 atoms): 370 s on 16 vCPUs (AMD EPYC).", "search over packings with the learned potential PET-MAD-S and D3, 6 runs (96 to 144 atoms): 622 to 2,186 s each on 32 vCPUs (AMD EPYC, Intel Xeon)."]}